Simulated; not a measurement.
{"formula": "BaTi8S16", "space_group": "P-3m1", "property": "orbital make-up of the electronic states", "method": {"name": "r²SCAN+rVV10, with Löwdin's projections of the states", "program": "our DFT code", "known_error": "In our tests on 61 crystals, our DFT code and VASP agreed within 0.05 eV on a centre and 1 point on a share nine times in ten, but another choice of orbitals often changes a share by 10 to 60% of itself, and typically moves a centre by 0.1 eV, or by 0.3 for an early metal's d and 0.7 for a metal's p."}, "notes": ["Our DFT code projects the states on free atoms' orbitals, made orthogonal by Löwdin's method, and our own script averages over energy, so counts and shares are approximate.", "A shell's centre is the mean energy of the middle 80% of its filled states, over all its element's atoms, and its marks are the means around their 10% and 90% points. Its count includes its share of the bonds, so a formally empty shell has one too.", "Energies are from the Fermi level, and states are counted down to −17 eV. A shell may have gaps between its marks, so its centre is a mean and needn't be a level. Weight in a distant band can pull a mark far out, and the centre too.", "Densities of states are of both spins, and are converged to about 5%, except beside narrow peaks and in dips. Those at the Fermi level are averaged over about 0.1 eV, so beside a steep edge they take in its tail.", "The rest of the states lies in shells that aren't named, such as most elements' outer s, or in no orbital, as between the atoms. Most metals' empty p shells aren't projected on, so their neighbours' counts and shares take in part of that weight.", "The empty d shell of Ba is projected on for the shares, and not for the counts.", "The d shell of Ba is wide enough to take in part of the neighbours' states, so its weight at the Fermi level can be too high.", "These states are calculated without spin–orbit coupling, which would split Ba 5p."], "values": {"filled_shells": {"Ba 5p": {"electrons_per_atom": 6.0, "centre_eV": -13.78, "lower_mark_eV": -14.5, "upper_mark_eV": -12.8}, "Ti 3d": {"electrons_per_atom": 2.6, "centre_eV": null, "lower_mark_eV": null, "upper_mark_eV": -1.3}, "S 3p": {"electrons_per_atom": 4.6, "centre_eV": -3.57, "lower_mark_eV": -5.3, "upper_mark_eV": -1.9}}, "states_at_the_fermi_level_per_eV_per_atom": 0.43, "mean_states_per_eV_per_atom_in_ranges_from_the_fermi_level": {"−1.5 to 0 eV": 0.14, "−0.3 to 0 eV": 0.26, "0 to 0.3 eV": 0.61, "0 to 1.5 eV": 0.94}, "shares_at_the_fermi_level_percent": {"Ti 3d": 79, "S 3p": 16, "Ba 5d": 1, "the rest": 5}, "states_at_the_fermi_level_per_eV_per_atom_of_its_element": {"Ba 5d": 0.078, "Ti 3d": 1.05, "S 3p": 0.1}}, "structure": {"cell": {"a": 6.827, "c": 13.411}, "sites": [["Ba", "1a", 0, 0, 0], ["Ti", "2c", 0, 0, 0.2898], ["Ti", "6i", 0.4983, 0.5017, 0.2877], ["S", "2d", "1/3", "2/3", 0.1788], ["S", "2d", "1/3", "2/3", 0.6102], ["S", "6i", 0.1669, 0.8331, 0.3919], ["S", "6i", 0.1675, 0.8325, 0.82]], "relaxed_in": "r²SCAN+rVV10", "starting_structure": "a guess, made by putting other elements into another crystal's structure, and relaxing or resizing it with learned potentials"}, "ground_state": {"method": "r²SCAN+rVV10", "program": "our DFT code", "energy_above_hull_meV_per_atom": 4, "magnetic_order": "none"}, "notes_on_the_results": {"notes": ["Part of Ti 3d lies far down, among the s bands, which pull its lower mark down to −8.5 eV, and can pull its centre too, which comes out at −3.67 eV, so neither is given as a value.", "Within 1.5 eV of the Fermi level the density of states, per eV and atom and averaged over about 0.1 eV, is highest (2.06) at +1.30 eV. Unaveraged, it is under 0.002, as in a gap or a very light band, from about −0.63 to −0.33 eV."]}, "run_times": {"this_property": ["Our DFT code, r²SCAN+rVV10 single point with density of states, 2 runs (25 atoms, 108 k-points, 605-point k-mesh for the density of states): 39 to 45 s each on 16 vCPUs (AMD EPYC).", "Of these, the runs added for the analysis of the shells (methods run: r²SCAN+rVV10) used 10 vCPU-minutes.", "Of these, the runs added for the analysis of the Fermi level (methods run: r²SCAN+rVV10) used 12 vCPU-minutes.", "A calculation may also rest on runs that weren't added for it."]}}